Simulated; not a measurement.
{"subject": "Diffusion of F along the Σ9 (221)[1-10] symmetric tilt boundary of Ir (fcc)", "series": ["Solutes and the host's own atoms diffusing along the Σ9 (221)[1-10] symmetric tilt boundary of Ir (fcc), in which the moving element changes", "Diffusion of F along grain boundaries of Ir (fcc), in which the boundary changes", "Diffusion of F along the Σ9 (221)[1-10] symmetric tilt boundary of metals, in which the host changes"], "method": "Plane-wave PAW r²SCAN, at a cutoff of 570 eV, with no spin–orbit coupling, zero-point energy, tunnelling or entropy. The periodic cell has 152 sites and one defect, 9.8 Å from its images. Its size is fixed, as are the atoms at its second boundary, 12.5 Å away. The perfect crystal's cell has 108 sites, and meshes that are about as dense. A learned potential proposed the defect's forms and the hops between them, some of several atoms at once, within about 4.5 Å of the boundary. An optimiser of ours then relaxed on r²SCAN's forces the forms that might be lowest, and the forms and saddles of the lowest routes, aiming at 0.03 eV/Å, on 4 k-points and with a Gaussian smearing of 0.25 eV. Those runs had no spin. It passed by those of the host's hops that the potential, corrected by the case's DFT results, put about 0.3 eV or more under their route's top. For some lesser hop it found only a path that stays under the route's top, and no saddle. Hops in which atoms pass from site to site in a ring round the cell were left out. Each relaxed hop was traced from end to end, in steps that move no atom by more than about 1 Å, so a short one may have no points but its ends and its top. No frequencies were calculated. Each energy is a single point on 28 k-points, with a search for lower electronic states, extrapolated from a smearing of 0.15 eV. There the program solves a few k-points and interpolates to the rest, and the search's trials take a coarser mesh. The other methods are such single points on r²SCAN's deciding structures, on 28 k-points, scaled to their own volume of Ir: PBEsol (510 eV, lengths × 0.9959) and RPBE (510 eV, lengths × 1.011). Lengths, charges and moments are r²SCAN's. A route is a chain of hops that carries F on without end, at least partly along the named direction, and its migration barrier is its highest point over that defect's lowest form. A guest and its vacancy or extra atom travel together, within about half the cell's width, so routes on which they part are left out. Each activation energy counts from the lowest state in its own cell, so where the boundary binds the mover it can have a higher one than the crystal and still carry more. An activation energy adds the cost of forming that defect from the lowest state of F in the same cell, with the host's atoms taken from or given to the perfect crystal.", "known_errors": "In random cases without a gap, a second search, twice as hard and on another potential, changed the easiest direction's value by 0.03 eV on average (2% of the mean value), and by over 0.1 eV in 4 of 32, and the other direction's by 0.02 eV on average (1% of the mean value), and by over 0.1 eV in 3 of 32. In tests, mostly of metals' grain boundaries, a new search in a cell of about twice the area changed the easiest direction's value by 0.15 eV on average (8% of the mean value), and by over 0.1 eV in 7 of 12, and the other direction's by 0.13 eV on average (6% of the mean value), and by over 0.1 eV in 3 of 11. One ordered boundary or interface at 0 K isn't a real one, which is more disordered and has many routes.", "lab_check": "This sort missed its lab check, of activation energies in metals. Differences between guests in one metal were off by 0.41 eV, or 148% of their measured size. Differences between metals' self-diffusion were off by 0.50 eV, or 54% of their measured size. Most guests' measurements are of the triple product, which includes segregation, and were compared with the route's top over the guest in the perfect crystal. The median of three of our higher-energy boundaries stood for a polycrystal. Each was taken in its easiest direction, though a real polycrystal needs the harder ones too.", "clean_boundary": {"method": "r²SCAN", "crystal": "fcc", "sigma": 9, "disorientation_deg": 38.94, "energy_J_m2": 1.286, "excess_volume_A": 0.3, "work_of_separation_J_m2": 4.45, "roomiest_hole_radius_A": 2.12, "roomiest_hole_radius_in_the_bulk_A": 1.92, "repeat_in_coincidence_cells": 1, "found_by": "A search of 1,811 trials on interatomic potentials, ranked by the learned PET-MAD, varied the grains' slide, the boundary's number of atoms and its repeat, at the crystal's composition. r²SCAN relaxed the lowest candidates, and this is the lowest of those that ended soundly, or the simplest that ties with it."}, "in_the_perfect_crystal": [{"defect": "F on a site", "searched": {"PET-MAD": {"starts": 5, "forms": 2}, "r²SCAN": {"forms": 1}}, "forms": [{"form": "A", "F": {"neighbours_A": {"Ir": [2.34, 2.34, 2.34]}, "next_atom_beyond_those_A": 2.79, "Voronoi_volume_A3": 14.2, "from_the_nearest_Ir_site_A": 0.56, "Bader_charge_e": -0.66}, "over_the_lowest_form_eV": {"r²SCAN": 0.0}}], "lowest_form_over_the_lowest_state_of_F_here_eV": {"r²SCAN": 0.0, "PBEsol": 0.0, "RPBE": 0.0}}, {"defect": "F in place of Ir, with one Ir vacancy", "searched": {"PET-MAD": {"starts": 24, "forms": 6, "paths": 113}, "r²SCAN": {"forms": 1, "paths": 1, "further_tops_looked_at": 3}}, "forms": [{"form": "A", "F": {"neighbours_A": {"Ir": [2.09, 2.09]}, "next_atom_beyond_those_A": 2.74, "Voronoi_volume_A3": 17.2, "from_the_nearest_Ir_site_A": 1.43, "Bader_charge_e": -0.64}, "emptiest_Ir_site_before_it_was_emptied": {"neighbours_A": {"Ir": [2.72, 2.72, 2.72, 2.72, 2.72, 2.72, 2.72, 2.72, 2.72, 2.72, 2.72, 2.72]}, "next_atom_beyond_those_A": 3.84, "Voronoi_volume_A3": 14.2}, "nearest_atom_to_that_site_now_A": 1.43, "F_to_that_A": 1.43, "over_the_lowest_form_eV": {"r²SCAN": 0.0}}], "lowest_form_over_the_lowest_state_of_F_here_eV": {"r²SCAN": 0.3, "PBEsol": 0.64, "RPBE": 0.31}, "main_hops": [{"hop": 1, "between_forms": ["A", "A"], "atoms_that_move_A": [["Ir", 2.79], ["F", 1.5]], "F_at_the_top": {"neighbours_A": {"Ir": [2.04]}, "next_atom_beyond_those_A": 2.57, "Voronoi_volume_A3": 13.5, "Bader_charge_e": -0.67}, "top_over_its_two_ends_eV": {"r²SCAN": [2.64, 2.64]}, "top_over_the_lowest_form_eV": {"r²SCAN": 2.64}}], "lowest_route_in_any_direction": {"hops_in_a_repeat": 4, "repeat_A": 2.72, "highest_hop": 1, "migration_barrier_eV": {"r²SCAN": 2.64, "PBEsol": 2.63, "RPBE": 2.5}}}, {"defect": "F as an interstitial", "searched": {"PET-MAD": {"starts": 23, "forms": 2, "paths": 10}, "r²SCAN": {"forms": 1, "paths": 2, "further_tops_looked_at": 2}}, "forms": [{"form": "A", "F": {"neighbours_A": {"Ir": [2.01, 2.01, 2.01, 2.01]}, "next_atom_beyond_those_A": 3.17, "Voronoi_volume_A3": 11.3, "Bader_charge_e": -0.66}, "over_the_lowest_form_eV": {"r²SCAN": 0.0}}], "lowest_form_over_the_lowest_state_of_F_here_eV": {"r²SCAN": 2.28, "PBEsol": 2.54, "RPBE": 2.42}, "main_hops": [{"hop": 1, "between_forms": ["A", "A"], "atoms_that_move_A": [["F", 1.92]], "F_at_the_top": {"neighbours_A": {"Ir": [1.98, 2.0, 2.21, 2.22, 2.44, 2.45]}, "next_atom_beyond_those_A": 2.9, "Voronoi_volume_A3": 10.4, "Bader_charge_e": -0.69}, "top_over_its_two_ends_eV": {"r²SCAN": [1.59, 1.59]}, "top_over_the_lowest_form_eV": {"r²SCAN": 1.59}}], "lowest_route_in_any_direction": {"hops_in_a_repeat": 2, "repeat_A": 2.72, "highest_hop": 1, "migration_barrier_eV": {"r²SCAN": 1.59, "PBEsol": 1.3, "RPBE": 1.27}}}], "at_the_boundary": [{"defect": "F on a site", "searched": {"PET-MAD": {"starts": 23, "forms": 8}, "r²SCAN": {"forms": 1}}, "forms": [{"form": "A", "F": {"height_A": 0.43, "neighbours_A": {"Ir": [2.0]}, "next_atom_beyond_those_A": 2.61, "Voronoi_volume_A3": 15.9, "from_the_nearest_Ir_site_A": 0.75, "Bader_charge_e": -0.66}, "over_the_lowest_form_eV": {"r²SCAN": 0.0}}], "lowest_form_over_the_lowest_state_of_F_here_eV": {"r²SCAN": 0.0, "PBEsol": 0.0, "RPBE": 0.0}}, {"defect": "F in place of Ir, with one Ir vacancy", "searched": {"PET-MAD": {"starts": 176, "forms": 177, "paths": 1163}, "r²SCAN": {"forms": 11, "paths": 7, "further_tops_looked_at": 13}}, "forms": [{"form": "A", "F": {"height_A": 0.65, "neighbours_A": {"Ir": [2.11]}, "next_atom_beyond_those_A": 2.56, "Voronoi_volume_A3": 18.3, "from_the_nearest_Ir_site_A": 1.42, "Bader_charge_e": -0.66}, "emptiest_Ir_site_before_it_was_emptied": {"height_A": 1.17, "neighbours_A": {"Ir": [2.56, 2.64, 2.64, 2.68, 2.68, 2.68, 2.72, 2.72, 2.76, 2.76]}, "next_atom_beyond_those_A": 3.37, "Voronoi_volume_A3": 15.4}, "nearest_atom_to_that_site_now_A": 1.49, "F_to_that_A": 1.49, "over_the_lowest_form_eV": {"r²SCAN": 0.0}}, {"form": "B", "F": {"height_A": 0.42, "neighbours_A": {"Ir": [2.01]}, "next_atom_beyond_those_A": 2.56, "Voronoi_volume_A3": 15.9, "from_the_nearest_Ir_site_A": 0.77, "Bader_charge_e": -0.66}, "emptiest_Ir_site_before_it_was_emptied": {"height_A": 1.17, "neighbours_A": {"Ir": [2.56, 2.64, 2.64, 2.68, 2.68, 2.68, 2.72, 2.72, 2.76, 2.76]}, "next_atom_beyond_those_A": 3.37, "Voronoi_volume_A3": 15.4}, "nearest_atom_to_that_site_now_A": 2.52, "F_to_that_A": 4.73, "over_the_lowest_form_eV": {"r²SCAN": 0.25}}, {"form": "C", "F": {"height_A": 0.49, "neighbours_A": {"Ir": [2.12, 2.12, 2.18]}, "next_atom_beyond_those_A": 2.75, "Voronoi_volume_A3": 16.2, "from_the_nearest_Ir_site_A": 1.36, "Bader_charge_e": -0.67}, "emptiest_Ir_site_before_it_was_emptied": {"height_A": 1.17, "neighbours_A": {"Ir": [2.56, 2.64, 2.64, 2.68, 2.68, 2.68, 2.72, 2.72, 2.76, 2.76]}, "next_atom_beyond_those_A": 3.37, "Voronoi_volume_A3": 15.4}, "nearest_atom_to_that_site_now_A": 2.52, "F_to_that_A": 2.61, "over_the_lowest_form_eV": {"r²SCAN": 0.95}}, {"form": "D", "F": {"height_A": 0.45, "neighbours_A": {"Ir": [2.0]}, "next_atom_beyond_those_A": 2.58, "Voronoi_volume_A3": 15.8, "from_the_nearest_Ir_site_A": 0.72, "Bader_charge_e": -0.66}, "emptiest_Ir_site_before_it_was_emptied": {"height_A": 0.55, "neighbours_A": {"Ir": [2.56, 2.64, 2.64, 2.65, 2.68, 2.68, 2.7, 2.7, 2.72, 2.72]}, "next_atom_beyond_those_A": 3.73, "Voronoi_volume_A3": 14.9}, "nearest_atom_to_that_site_now_A": 2.47, "F_to_that_A": 3.42, "over_the_lowest_form_eV": {"r²SCAN": 0.95}}, {"form": "E", "F": {"height_A": 0.6, "neighbours_A": {"Ir": [2.01, 2.33, 2.33]}, "next_atom_beyond_those_A": 2.79, "Voronoi_volume_A3": 14.5, "from_the_nearest_Ir_site_A": 1.09, "Bader_charge_e": -0.66}, "emptiest_Ir_site_before_it_was_emptied": {"height_A": 1.17, "neighbours_A": {"Ir": [2.56, 2.64, 2.64, 2.68, 2.68, 2.68, 2.72, 2.72, 2.76, 2.76]}, "next_atom_beyond_those_A": 3.37, "Voronoi_volume_A3": 15.4}, "nearest_atom_to_that_site_now_A": 1.68, "F_to_that_A": 3.58, "host_atoms_well_off_their_sites": 1, "over_the_lowest_form_eV": {"r²SCAN": 1.33}}, {"form": "F", "F": {"height_A": 0.38, "neighbours_A": {"Ir": [2.01]}, "next_atom_beyond_those_A": 2.74, "Voronoi_volume_A3": 16.2, "from_the_nearest_Ir_site_A": 0.79, "Bader_charge_e": -0.66}, "emptiest_Ir_site_before_it_was_emptied": {"height_A": 1.17, "neighbours_A": {"Ir": [2.56, 2.64, 2.64, 2.68, 2.68, 2.68, 2.72, 2.72, 2.76, 2.76]}, "next_atom_beyond_those_A": 3.37, "Voronoi_volume_A3": 15.4}, "nearest_atom_to_that_site_now_A": 1.56, "F_to_that_A": 4.66, "host_atoms_well_off_their_sites": 1, "over_the_lowest_form_eV": {"r²SCAN": 1.39}}, {"form": "G", "F": {"height_A": 0.65, "neighbours_A": {"Ir": [2.03, 2.28, 2.35]}, "next_atom_beyond_those_A": 2.94, "Voronoi_volume_A3": 15.0, "from_the_nearest_Ir_site_A": 1.01, "Bader_charge_e": -0.67}, "emptiest_Ir_site_before_it_was_emptied": {"height_A": 0.55, "neighbours_A": {"Ir": [2.56, 2.64, 2.64, 2.65, 2.68, 2.68, 2.7, 2.7, 2.72, 2.72]}, "next_atom_beyond_those_A": 3.73, "Voronoi_volume_A3": 14.9}, "nearest_atom_to_that_site_now_A": 1.72, "F_to_that_A": 2.85, "host_atoms_well_off_their_sites": 1, "over_the_lowest_form_eV": {"r²SCAN": 1.65}}], "lowest_form_over_the_lowest_state_of_F_here_eV": {"r²SCAN": 1.09, "PBEsol": 1.25, "RPBE": 0.92}, "main_hops": [{"hop": 1, "between_forms": ["D", "C"], "atoms_that_move_A": [["F", 2.19]], "F_at_the_top": {"height_A": 0.02, "neighbours_A": {"Ir": [2.07, 2.12]}, "next_atom_beyond_those_A": 2.46, "Voronoi_volume_A3": 16.6, "Bader_charge_e": -0.67}, "top_over_its_two_ends_eV": {"r²SCAN": [0.29, 0.29]}, "top_over_the_lowest_form_eV": {"r²SCAN": 1.24}}, {"hop": 2, "between_forms": ["B", "F"], "atoms_that_move_A": [["Ir", 1.55]], "Ir_at_the_top": {"height_A": 0.59, "neighbours_A": {"Ir": [2.44, 2.51, 2.64, 2.71, 2.71, 2.97, 2.98, 3.03]}, "next_atom_beyond_those_A": 3.29, "Voronoi_volume_A3": 18.4, "Bader_charge_e": 0.09}, "top_over_its_two_ends_eV": {"r²SCAN": [1.47, 0.33]}, "top_over_the_lowest_form_eV": {"r²SCAN": 1.72}}, {"hop": 3, "between_forms": ["E", "G"], "atoms_that_move_A": [["Ir", 2.03], ["Ir", 1.53], ["Ir", 1.08]], "Ir_at_the_top": {"height_A": 0.71, "neighbours_A": {"Ir": [2.55, 2.55, 2.56, 2.59, 2.63, 2.71, 2.83, 3.0], "F": [2.81]}, "next_atom_beyond_those_A": 3.34, "Voronoi_volume_A3": 16.2, "Bader_charge_e": 0.04}, "top_over_its_two_ends_eV": {"r²SCAN": [0.95, 0.62]}, "top_over_the_lowest_form_eV": {"r²SCAN": 2.28}}], "lowest_route_along_[1-10]": {"hops_in_a_repeat": 6, "repeat_A": {"[1-10]": 2.72, "[11-4]": 0.0}, "highest_hop": 2, "migration_barrier_eV": {"r²SCAN": 1.72, "PBEsol": 1.8, "RPBE": 1.67}}, "lowest_route_along_[11-4]": {"hops_in_a_repeat": 14, "repeat_A": {"[1-10]": 2.72, "[11-4]": 8.16}, "highest_hop": 3, "migration_barrier_eV": {"r²SCAN": 2.28, "PBEsol": 2.22, "RPBE": 2.24}}}, {"defect": "F as an interstitial", "searched": {"PET-MAD": {"starts": 71, "forms": 15, "paths": 213}, "r²SCAN": {"forms": 4, "paths": 4, "further_tops_looked_at": 10}}, "forms": [{"form": "A", "F": {"height_A": 0.53, "neighbours_A": {"Ir": [1.96, 2.14, 2.24, 2.5, 2.51]}, "next_atom_beyond_those_A": 2.86, "Voronoi_volume_A3": 12.8, "Bader_charge_e": -0.67}, "over_the_lowest_form_eV": {"r²SCAN": 0.0}}, {"form": "B", "F": {"height_A": 1.22, "neighbours_A": {"Ir": [2.04, 2.3, 2.51, 2.54, 2.63]}, "next_atom_beyond_those_A": 2.73, "Voronoi_volume_A3": 13.8, "Bader_charge_e": -0.67}, "host_atoms_well_off_their_sites": 1, "over_the_lowest_form_eV": {"r²SCAN": 0.94}}, {"form": "C", "F": {"height_A": 2.08, "neighbours_A": {"Ir": [1.99, 2.32, 2.33, 2.41, 2.41]}, "next_atom_beyond_those_A": 2.8, "Voronoi_volume_A3": 12.3, "Bader_charge_e": -0.67}, "host_atoms_well_off_their_sites": 1, "over_the_lowest_form_eV": {"r²SCAN": 1.32}}, {"form": "D", "F": {"height_A": 1.42, "neighbours_A": {"Ir": [2.18, 2.18, 2.43, 2.47]}, "next_atom_beyond_those_A": 2.88, "Voronoi_volume_A3": 15.1, "Bader_charge_e": -0.67}, "host_atoms_well_off_their_sites": 1, "over_the_lowest_form_eV": {"r²SCAN": 1.6}}], "lowest_form_over_the_lowest_state_of_F_here_eV": {"r²SCAN": 1.23, "PBEsol": 1.14, "RPBE": 1.23}, "main_hops": [{"hop": 1, "between_forms": ["A", "A"], "atoms_that_move_A": [["F", 2.68]], "F_at_the_top": {"height_A": 0.58, "neighbours_A": {"Ir": [2.1, 2.31, 2.35, 2.44, 2.48, 2.52, 2.58, 2.61]}, "next_atom_beyond_those_A": 3.31, "Voronoi_volume_A3": 12.1, "Bader_charge_e": -0.68}, "top_over_its_two_ends_eV": {"r²SCAN": [0.16, 0.16]}, "top_over_the_lowest_form_eV": {"r²SCAN": 0.16}}, {"hop": 2, "between_forms": ["A", "B"], "atoms_that_move_A": [["Ir", 1.91], ["F", 1.81]], "F_at_the_top": {"height_A": 0.33, "neighbours_A": {"Ir": [2.07, 2.24, 2.27, 2.4, 2.52, 2.59, 2.7, 2.77]}, "next_atom_beyond_those_A": 3.09, "Voronoi_volume_A3": 12.2, "Bader_charge_e": -0.68}, "top_over_its_two_ends_eV": {"r²SCAN": [1.85, 0.91]}, "top_over_the_lowest_form_eV": {"r²SCAN": 1.85}}, {"hop": 3, "between_forms": ["D", "C"], "atoms_that_move_A": [["F", 1.5], ["Ir", 1.43]], "F_at_the_top": {"height_A": 1.91, "neighbours_A": {"Ir": [2.05]}, "next_atom_beyond_those_A": 2.51, "Voronoi_volume_A3": 13.8, "Bader_charge_e": -0.68}, "top_over_its_two_ends_eV": {"r²SCAN": [0.48, 0.76]}, "top_over_the_lowest_form_eV": {"r²SCAN": 2.08}}, {"hop": 4, "between_forms": ["A", "D"], "atoms_that_move_A": [["Ir", 2.38], ["F", 1.54]], "F_at_the_top": {"height_A": 1.11, "neighbours_A": {"Ir": [2.03, 2.04, 2.13]}, "next_atom_beyond_those_A": 2.46, "Voronoi_volume_A3": 13.0, "Bader_charge_e": -0.67}, "top_over_its_two_ends_eV": {"r²SCAN": [2.85, 1.25]}, "top_over_the_lowest_form_eV": {"r²SCAN": 2.85}}], "lowest_route_along_[1-10]": {"hops_in_a_repeat": 1, "repeat_A": {"[1-10]": 2.72, "[11-4]": 0.0}, "highest_hop": 1, "migration_barrier_eV": {"r²SCAN": 0.16, "PBEsol": 0.04, "RPBE": 0.08}}, "lowest_route_along_[11-4]": {"hops_in_a_repeat": 8, "repeat_A": {"[1-10]": 2.72, "[11-4]": 8.16}, "highest_hop": 4, "migration_barrier_eV": {"r²SCAN": 2.85, "PBEsol": 3.09, "RPBE": 2.68}}}], "result": {"in the perfect crystal": {"carried_in_r²SCAN_by": "F in place of Ir, with one Ir vacancy", "activation_energy_eV": {"r²SCAN": 2.94, "PBEsol": 3.27, "RPBE": 2.81}}, "along [1-10]": {"carried_in_r²SCAN_by": "F as an interstitial", "activation_energy_eV": {"r²SCAN": 1.39, "PBEsol": 1.18, "RPBE": 1.31}}, "along [11-4]": {"carried_in_r²SCAN_by": "F in place of Ir, with one Ir vacancy", "activation_energy_eV": {"r²SCAN": 3.37, "PBEsol": 3.47, "RPBE": 3.16}}, "segregation_energy_eV_negative_if_bound": {"r²SCAN": -1.78, "PBEsol": -1.74, "RPBE": -1.66}, "easiest_top_over_the_lowest_state_in_the_perfect_crystal_eV": {"r²SCAN": -0.4, "PBEsol": -0.56, "RPBE": -0.34}, "easiest_direction_less_the_perfect_crystal_eV": {"r²SCAN": -1.55, "PBEsol": -2.09, "RPBE": -1.49}, "agreement": "The methods agree on the sign. In r²SCAN, PBEsol and RPBE the activation energy is lower along the boundary. They span 0.60 eV, or 29% of the largest.", "with_the_segregation_energy_counted": {"about": "That difference plus the segregation energy is the change in the activation energy of the flux of F, while it's dilute and in equilibrium with the perfect crystal. A strongly bound one soon fills its sites, and then gains less.", "easiest_direction_less_the_perfect_crystal_eV": {"r²SCAN": -3.33, "PBEsol": -3.83, "RPBE": -3.15}, "agreement": "The methods agree on the sign. In r²SCAN, PBEsol and RPBE that flux has a lower activation energy along the boundary. They span 0.68 eV, or 18% of the largest."}, "log10_rates": {"about": "The common logarithm of (kT/h) exp(−E/kT), per second, with that activation energy as E. The prefactor is assumed, and entropies and correlation are left out, so it may be off by a few powers of ten.", "at_100_C": {"easiest direction": {"r²SCAN": -5.9, "PBEsol": -3.0, "RPBE": -4.8, "spread": 2.9}, "perfect crystal": {"r²SCAN": -26.8, "PBEsol": -31.3, "RPBE": -25.1, "spread": 6.2}}, "at_400_C": {"easiest direction": {"r²SCAN": 2.7, "PBEsol": 4.3, "RPBE": 3.3, "spread": 1.6}, "perfect crystal": {"r²SCAN": -8.9, "PBEsol": -11.3, "RPBE": -7.9, "spread": 3.4}}}}, "structures": {"of": "F as an interstitial, at the boundary, relaxed in r²SCAN", "cell_A": [[5.4376, 8.1564, 0.0], [-5.4376, 8.1564, 0.0], [0.0, 0.0, 24.9579]], "boundary_at_z_A": 12.48, "symbols": "Ir Ir Ir Ir Ir Ir Ir Ir Ir Ir Ir Ir Ir Ir Ir Ir Ir Ir Ir Ir Ir Ir Ir Ir Ir Ir Ir Ir Ir Ir Ir Ir Ir Ir Ir Ir Ir Ir Ir Ir Ir Ir Ir Ir Ir Ir Ir Ir Ir Ir Ir Ir Ir Ir Ir Ir Ir Ir Ir Ir Ir Ir Ir Ir Ir Ir Ir Ir Ir Ir Ir Ir Ir Ir Ir Ir Ir Ir Ir Ir Ir Ir Ir Ir Ir Ir Ir Ir Ir Ir Ir Ir Ir Ir Ir Ir Ir Ir Ir Ir Ir Ir Ir Ir Ir Ir Ir Ir Ir Ir Ir Ir Ir Ir Ir Ir Ir Ir Ir Ir Ir Ir Ir Ir Ir Ir Ir Ir Ir Ir Ir Ir Ir Ir Ir Ir Ir Ir Ir Ir Ir Ir Ir Ir Ir Ir Ir Ir Ir Ir Ir Ir F", "lowest_form_A": [[-0.68, 14.33, 0.55], [-2.04, 8.36, 1.16], [-0.68, 10.69, 1.72], [-2.04, 14.77, 23.24], [-0.68, 12.43, 23.79], [-2.04, 10.25, 24.41], [2.04, 6.18, 0.55], [0.68, 0.2, 1.16], [2.04, 2.53, 1.72], [0.68, 6.61, 23.24], [2.04, 4.28, 23.79], [0.68, 2.1, 24.41], [2.04, 14.33, 0.55], [0.68, 8.36, 1.16], [2.04, 10.69, 1.72], [0.68, 14.77, 23.24], [2.04, 12.43, 23.79], [0.68, 10.25, 24.41], [4.76, 14.33, 0.55], [3.4, 8.36, 1.16], [4.76, 10.69, 1.72], [3.4, 14.77, 23.24], [4.76, 12.43, 23.79], [3.4, 10.25, 24.41], [-2.04, 12.92, 2.39], [-0.68, 15.18, 3.05], [-2.04, 9.31, 3.67], [-0.68, 11.57, 4.29], [-2.04, 13.84, 4.96], [-0.67, 16.13, 5.58], [-2.04, 10.22, 6.22], [-0.68, 12.46, 6.86], [-2.03, 14.76, 7.48], [-0.68, 8.87, 8.16], [-2.04, 11.12, 8.79], [-0.67, 13.4, 9.41], [-2.03, 15.67, 10.05], [-0.69, 9.74, 10.74], [-2.05, 12.06, 11.31], [-0.68, 14.23, 11.92], [-2.06, 10.09, 13.02], [-0.7, 16.03, 13.69], [-2.06, 13.71, 14.18], [-0.68, 11.52, 14.88], [-2.04, 9.25, 15.56], [-0.68, 15.12, 16.19], [-2.03, 12.88, 16.81], [-0.67, 10.62, 17.47], [-2.04, 8.34, 18.11], [-0.68, 14.24, 18.74], [-2.04, 12.0, 19.37], [-0.68, 9.72, 19.99], [-2.04, 15.62, 20.67], [-0.68, 13.36, 21.29], [-2.04, 11.09, 21.91], [-0.68, 8.83, 22.56], [0.68, 4.76, 2.39], [2.04, 7.03, 3.05], [0.68, 1.15, 3.65], [2.04, 3.41, 4.29], [0.68, 5.68, 4.96], [2.04, 7.97, 5.59], [0.68, 2.05, 6.19], [2.04, 4.3, 6.85], [0.68, 6.6, 7.48], [2.04, 0.71, 8.15], [0.68, 2.95, 8.73], [2.07, 5.27, 9.36], [0.68, 7.52, 10.06], [2.04, 1.59, 10.72], [0.68, 3.96, 11.06], [2.04, 6.14, 11.89], [0.68, 1.74, 13.02], [2.04, 7.94, 13.67], [0.68, 5.7, 14.32], [2.08, 3.32, 15.01], [0.68, 1.08, 15.59], [2.05, 6.99, 16.19], [0.68, 4.72, 16.82], [2.04, 2.45, 17.5], [0.68, 0.17, 18.11], [2.04, 6.1, 18.74], [0.68, 3.85, 19.38], [2.04, 1.56, 20.01], [0.68, 7.46, 20.66], [2.04, 5.21, 21.29], [0.68, 2.93, 21.92], [2.04, 0.67, 22.58], [0.68, 12.92, 2.39], [2.04, 15.18, 3.05], [0.68, 9.31, 3.67], [2.04, 11.57, 4.29], [0.68, 13.84, 4.96], [2.03, 16.13, 5.58], [0.68, 10.22, 6.23], [2.04, 12.46, 6.86], [0.68, 14.75, 7.49], [2.04, 8.87, 8.16], [0.68, 11.12, 8.79], [2.03, 13.4, 9.41], [0.68, 15.66, 10.06], [2.04, 9.74, 10.74], [0.68, 12.06, 11.32], [2.05, 14.23, 11.92], [0.68, 10.11, 13.02], [2.05, 16.03, 13.69], [0.68, 13.72, 14.19], [2.04, 11.52, 14.88], [0.68, 9.27, 15.55], [2.04, 15.12, 16.19], [0.68, 12.88, 16.8], [2.04, 10.62, 17.47], [0.68, 8.34, 18.09], [2.04, 14.24, 18.74], [0.68, 12.01, 19.37], [2.04, 9.72, 19.99], [0.68, 15.62, 20.68], [2.04, 13.36, 21.29], [0.68, 11.09, 21.91], [2.04, 8.83, 22.56], [3.4, 12.92, 2.39], [4.76, 15.19, 3.05], [3.4, 9.31, 3.67], [4.76, 11.57, 4.29], [3.4, 13.84, 4.96], [4.76, 16.13, 5.59], [3.4, 10.22, 6.22], [4.76, 12.46, 6.84], [3.39, 14.76, 7.48], [4.76, 8.86, 8.15], [3.4, 11.13, 8.79], [4.73, 13.43, 9.36], [3.39, 15.67, 10.05], [4.76, 9.75, 10.73], [3.41, 12.06, 11.31], [4.76, 14.3, 11.89], [3.42, 10.09, 13.02], [4.75, 16.09, 13.67], [3.42, 13.71, 14.18], [4.71, 11.48, 15.01], [3.4, 9.25, 15.57], [4.75, 15.15, 16.19], [3.39, 12.89, 16.81], [4.75, 10.61, 17.5], [3.4, 8.34, 18.11], [4.76, 14.25, 18.74], [3.4, 12.01, 19.37], [4.76, 9.72, 20.01], [3.4, 15.62, 20.66], [4.76, 13.36, 21.29], [3.4, 11.09, 21.91], [4.76, 8.83, 22.58], [0.66, 3.88, 13.01]], "top_of_the_easiest_route_A": [[-0.68, 14.33, 0.55], [-2.04, 8.36, 1.16], [-0.68, 10.69, 1.72], [-2.04, 14.77, 23.24], [-0.68, 12.43, 23.79], [-2.04, 10.25, 24.41], [2.04, 6.18, 0.55], [0.68, 0.2, 1.16], [2.04, 2.53, 1.72], [0.68, 6.61, 23.24], [2.04, 4.28, 23.79], [0.68, 2.1, 24.41], [2.04, 14.33, 0.55], [0.68, 8.36, 1.16], [2.04, 10.69, 1.72], [0.68, 14.77, 23.24], [2.04, 12.43, 23.79], [0.68, 10.25, 24.41], [4.76, 14.33, 0.55], [3.4, 8.36, 1.16], [4.76, 10.69, 1.72], [3.4, 14.77, 23.24], [4.76, 12.43, 23.79], [3.4, 10.25, 24.41], [-2.04, 12.92, 2.4], [-0.68, 15.18, 3.05], [-2.04, 9.3, 3.67], [-0.68, 11.56, 4.3], [-2.04, 13.83, 4.96], [-0.68, 16.11, 5.58], [-2.04, 10.2, 6.23], [-0.68, 12.45, 6.86], [-2.04, 14.73, 7.49], [-0.68, 8.85, 8.15], [-2.03, 11.1, 8.79], [-0.68, 13.38, 9.41], [-2.04, 15.64, 10.06], [-0.68, 9.72, 10.74], [-2.04, 12.04, 11.31], [-0.68, 14.22, 11.93], [-2.04, 10.13, 13.02], [-0.68, 16.08, 13.67], [-2.04, 13.75, 14.19], [-0.68, 11.54, 14.88], [-2.04, 9.29, 15.55], [-0.68, 15.15, 16.18], [-2.04, 12.9, 16.79], [-0.68, 10.64, 17.46], [-2.04, 8.36, 18.1], [-0.68, 14.26, 18.73], [-2.04, 12.02, 19.36], [-0.68, 9.74, 19.99], [-2.04, 15.63, 20.66], [-0.68, 13.37, 21.28], [-2.04, 11.1, 21.91], [-0.68, 8.84, 22.56], [0.68, 4.76, 2.4], [2.04, 7.02, 3.05], [0.68, 1.14, 3.66], [2.04, 3.4, 4.29], [0.68, 5.67, 4.96], [2.04, 7.96, 5.59], [0.68, 2.04, 6.22], [2.04, 4.29, 6.86], [0.68, 6.58, 7.48], [2.04, 0.69, 8.15], [0.68, 2.94, 8.76], [2.05, 5.22, 9.4], [0.68, 7.49, 10.06], [2.04, 1.55, 10.72], [0.71, 3.87, 11.2], [2.02, 6.06, 11.93], [0.72, 1.87, 12.99], [2.04, 7.93, 13.68], [0.73, 5.71, 14.3], [2.03, 3.38, 14.88], [0.69, 1.11, 15.56], [2.05, 7.01, 16.19], [0.68, 4.75, 16.81], [2.04, 2.48, 17.47], [0.67, 0.2, 18.1], [2.04, 6.11, 18.73], [0.68, 3.86, 19.37], [2.03, 1.58, 19.99], [0.68, 7.47, 20.66], [2.04, 5.22, 21.28], [0.68, 2.94, 21.91], [2.04, 0.68, 22.56], [0.68, 12.91, 2.4], [2.04, 15.18, 3.05], [0.68, 9.3, 3.67], [2.04, 11.56, 4.3], [0.68, 13.83, 4.96], [2.04, 16.11, 5.59], [0.68, 10.2, 6.23], [2.04, 12.45, 6.86], [0.68, 14.73, 7.49], [2.04, 8.84, 8.15], [0.68, 11.1, 8.79], [2.03, 13.38, 9.4], [0.68, 15.64, 10.06], [2.04, 9.71, 10.72], [0.68, 12.04, 11.31], [2.06, 14.21, 11.93], [0.68, 10.13, 13.02], [2.04, 16.08, 13.68], [0.68, 13.76, 14.19], [2.05, 11.54, 14.88], [0.68, 9.29, 15.55], [2.03, 15.17, 16.19], [0.68, 12.9, 16.79], [2.03, 10.64, 17.47], [0.68, 8.36, 18.1], [2.04, 14.27, 18.73], [0.68, 12.02, 19.36], [2.04, 9.74, 19.99], [0.68, 15.63, 20.66], [2.04, 13.37, 21.28], [0.68, 11.1, 21.91], [2.04, 8.84, 22.56], [3.4, 12.92, 2.4], [4.76, 15.18, 3.05], [3.4, 9.3, 3.66], [4.76, 11.56, 4.29], [3.4, 13.82, 4.96], [4.76, 16.11, 5.59], [3.4, 10.2, 6.22], [4.76, 12.44, 6.85], [3.4, 14.73, 7.48], [4.76, 8.84, 8.16], [3.4, 11.1, 8.76], [4.76, 13.38, 9.38], [3.39, 15.65, 10.05], [4.76, 9.72, 10.74], [3.36, 12.02, 11.21], [4.76, 14.35, 11.87], [3.36, 10.04, 12.99], [4.76, 16.12, 13.66], [3.34, 13.86, 14.3], [4.76, 11.47, 15.03], [3.39, 9.27, 15.56], [4.76, 15.18, 16.19], [3.4, 12.91, 16.81], [4.76, 10.63, 17.48], [3.4, 8.36, 18.1], [4.76, 14.27, 18.73], [3.4, 12.02, 19.37], [4.76, 9.74, 20.03], [3.4, 15.63, 20.66], [4.76, 13.37, 21.29], [3.4, 11.1, 21.91], [4.76, 8.83, 22.58], [-0.64, 4.06, 13.06]]}, "run_times": ["search for forms and paths on the learned potential PET-MAD, 23 runs (107 to 153 atoms): 2 to 679 s each on 8 vCPUs (AMD EPYC, Intel Xeon).", "search for forms and paths on the learned potential PET-MAD, 2 runs (151 to 153 atoms): 2,885 to 4,106 s each on 16 vCPUs (Intel Xeon).", "force constants on the learned potential PET-MAD, from which DFT's optimiser starts, 14 runs (151 to 153 atoms): 42 to 280 s each on 8 vCPUs (AMD EPYC, Intel Xeon).", "r²SCAN relaxations of forms, paths and saddles in the DFT code, 19 runs (151 to 153 atoms): 15 to 144 s each on one H100.", "r²SCAN single point, with a search for lower electronic states, in the DFT code, 23 runs (107 to 153 atoms): 45 to 75 s each on one H100.", "PBEsol stresses of the perfect crystal, for its lattice, in the DFT code (1 atoms): 5 s on 16 vCPUs (AMD EPYC).", "PBEsol single point, with a search for lower electronic states, in the DFT code, 12 runs (107 to 153 atoms): 24 to 38 s each on one H100.", "RPBE stresses of the perfect crystal, for its lattice, in the DFT code (1 atoms): 5 s on 16 vCPUs (AMD EPYC).", "RPBE single point, with a search for lower electronic states, in the DFT code, 12 runs (107 to 153 atoms): 27 to 34 s each on one H100.", "r²SCAN single point, with a search for lower electronic states, in the DFT code, 2 runs (108 to 152 atoms): 49 to 52 s each on one H200.", "r²SCAN relaxations of forms, paths and saddles in the DFT code, 9 runs (107 to 109 atoms): 158 to 3,020 s each on 8 vCPUs (AMD EPYC 9755, Intel Xeon).", "r²SCAN single point, with a search for lower electronic states, in the DFT code (108 atoms): 1,274 s on 16 vCPUs (Intel Xeon).", "PBEsol single point, with a search for lower electronic states, in the DFT code (108 atoms): 143 s on 16 vCPUs (Intel Xeon).", "RPBE single point, with a search for lower electronic states, in the DFT code (108 atoms): 128 s on 16 vCPUs (AMD EPYC).", "PBEsol single point, with a search for lower electronic states, in the DFT code (108 atoms): 22 s on one H200.", "RPBE single point, with a search for lower electronic states, in the DFT code (108 atoms): 22 s on one H200."]}